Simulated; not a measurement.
{"material": "Im-3m Li(100) on P2₁ HfZrO₄(001) [ferroelectric hafnia (100)]", "family": "metals on semiconductors and insulators", "design": {"substrate": "HfZrO4 P2_1", "film": "Li", "fit": 1}, "method": "One abrupt interface between two stoichiometric slabs in vacuum, at 0 K, with the film strained to the substrate. Indices are on the axes of each space group's standard setting. Each crystal was relaxed beforehand in r²SCAN+rVV10 in VASP. The learned potential PET-MAD ranked its faces and endings, and with D3 chose the arrangement, and but for magnetic metals and some other magnets set the film's thinning and inner displacements and each slab's far face, which DFT holds as they are. r²SCAN+rVV10 in our DFT code (PAW, 480 eV, dipole correction) relaxed up to 6 Å on each side of the interface, and the same atoms of each slab alone, for up to three pairs of endings. The values are those of the pair with the highest work of separation less the cost of its two cuts, which is the potential's less what the bare slabs gain in DFT. Band edges are those of the unstrained bulk crystals in HSE06, plus any spin–orbit shift from r²SCAN in VASP, lined up by the atoms' potentials in each slab's middle, and followed to the interface along any field there.", "check_against_measurements": {"summary": "The barriers were compared with published measurements on 249 pairs, whatever face was measured and with a pair's two barriers related by its measured gap, and were 0.45 eV off for electrons and 0.53 for holes (root mean square), with the largest misses on wide gaps. Their differences between two substrates under one metal beat predicting none, though for electrons only narrowly without the gaps of over 5 eV, but those between two metals on one substrate didn't: they were 0.44 eV off against 0.38, though 70% of those measured at 0.2 eV or more had the right sign. The works were compared with those of 62 pairs, mostly from liquid drops on ceramics or glass and then raised by 28% (the median by which the solid metals' calculated surface energies exceed their liquids' measured surface tensions), and were 0.76 J/m² too high on average, most of all on nitrides, SiC and diamond, and their differences were worse than predicting none (1.04 against 0.54 J/m²). The dipole is unchecked. Where two metals' barriers were calculated to differ by 0.65 eV or more, the measured difference was typically a third of that, so a ranking of metals is the calculation's, and may not hold in real contacts. The 25 electron barriers that were calculated at 0.6 eV or less, with 1.5 eV or more for holes, were 0.5 eV too low on average. About a fifth of the library was added after this comparison: most of its magnets, ordered alloys and semimetals, every crystal of over 24 atoms, and those with Pr, Nd or a noble gas. Eleven electron barriers with those metals, seven of them Cr's, were then 0.77 eV off, or 0.43 without Cr on BN, which was 2.2 eV too low. Three more were stopped unfinished.", "properties": {"electron barrier": {"bar": "missed, with an error in a change of substrate of 0.63 eV, against a bar of 0.40 and 1.31 for predicting no change", "least_change_taken_as_resolved": "0.65 eV"}, "hole barrier": {"bar": "missed, with an error in a change of substrate of 0.80 eV, against a bar of 0.40 and 1.71 for predicting no change", "least_change_taken_as_resolved": "0.8 eV"}}, "failed": {"a barrier's change between two metals on one substrate": "an error of 0.44 eV, against a bar of 0.40 and 0.38 for predicting no change", "work of separation": "an error in a change of 1.04 J/m², against a bar of 0.45 and 0.54 for predicting no change"}}, "known_limit": "Against measurements of liquid metals on crystals with a gap, this method's works of separation did worse than predicting no change. They are those of ideal, clean faces, and can be many times the measured ones, above all on diamond, SiC and nitrides.", "warnings": ["Under this face, HfZrO₄'s ordered cell has planes with unlike shares of Hf and Zr, where a random alloy's are alike. So its bare levels and the values belong to this ordering and ending, and needn't be the alloy's.", "HfZrO₄ is a small ordered cell, which stands for a crystal whose mixed atoms are usually disordered. Its gap and band edges may differ from a random one's by a few tenths of an eV.", "Nothing tests how far the two crystals would react in time, or whether this interface could be grown. Other faces, endings or oxygen contents can give very different values."], "caution": "Some of these results are doubtful; see the notes after them.", "substrate": {"formula": "HfZrO4", "space_group": "P2_1", "lattice_lengths_A": [5.039, 5.06, 5.247], "face": "(001)", "cells_in_the_ending": 1, "outer_planes_before_relaxing": "O, O at 0.5 Å, Zr at 1.1 Å, Zr at 1.4 Å (the cut goes through a plane of O₂, and leaves it partly filled, with O)", "on_the_relaxed_bare_face": "each element's outermost atom lies at a depth of 0.0 Å for O, 1.0 Å for Zr and 3.5 Å for Hf", "hse06_gap_eV": 5.72, "r2scan_rvv10_gap_without_spin_orbit_coupling_eV": 4.6, "spin_orbit_coupling_included": true, "bare_ionisation_energy_eV": 8.58, "bare_electron_affinity_eV": 2.86}, "film": {"formula": "Li", "space_group": "Im-3m", "lattice_lengths_A": [3.474, 3.474, 3.474], "face": "(100)", "cells_in_the_ending": 1, "outer_planes_before_relaxing": "Li, Li at 1.7 Å", "note": "The lattice lengths are the unstrained crystal's, and the bare levels the strained film's.", "bare_work_function_eV": 2.97}, "fit": "2 cells of Li(100) on 1 of HfZrO₄(001), with [011] along [100], in 25.5 Å² and 62 atoms; the film is strained by +3.0% and +2.6% in the plane and −3.8% along its normal", "values": {"electron_barrier_eV": 0.81, "hole_barrier_eV": 4.91, "work_of_separation_J_per_m2": 1.58, "shortest_distance_across_A": 1.87, "interface_dipole_eV": -0.69}, "standard_errors": {}, "definitions": {"electron_barrier_eV": "The substrate's conduction edge less the Fermi level.", "hole_barrier_eV": "The Fermi level less the substrate's valence edge.", "work_of_separation_J_per_m2": "The energy to part the interface into two relaxed slabs, with the film still strained.", "shortest_distance_across_A": "The shortest distance between an atom of the substrate and one of the film.", "interface_dipole_eV": "How far joining raises the film's levels against the substrate's, from where a common vacuum level puts them."}, "search": ["the learned potential PET-MAD, with D3's dispersion, relaxed 32 placings of 2 pairs of endings, and has a work of separation of 1.90 J/m² for this one", "HfZrO₄ ends, before relaxing and in one cell of its face, in O, O at 0.5 Å, Zr at 1.1 Å, Zr at 1.4 Å (the cut goes through a plane of O₂, and leaves it partly filled, with O)", "HfZrO₄'s indices are on its ordered cell's axes, and its (001) is the (100) face of its parent ferroelectric hafnia"], "other_endings": ["in the same DFT with HfZrO₄ ending in O, O at 0.5 Å, Hf at 1.0 Å, Hf at 1.4 Å (the cut goes through a plane of O₂, and leaves it partly filled, with O), which ranks 0.08 J/m² behind: electron barrier 0.62 eV, hole barrier 5.10 eV, dipole −0.67 eV and work of separation 1.51 J/m², with a bare ionisation energy of 8.74 eV for HfZrO₄ and Li–O nearest across (its joined cell's furthest atom, of Li, moved 1.05 Å)"], "bonding": "shortest distance across 1.87 Å (Li–O, the film's atom first); contacts within 1.17 times their covalent radii and 0.7 Å of both atoms' shortest: Li–O 27.5 per nm² at 1.87–2.08 Å", "structure": {"cell_A": [[5.039, 0.0, 0.0], [0.0, 5.06, 0.0], [0.0, 0.0, 44.8]], "symbols": "O O Hf Hf O O O O Zr Zr O O O O Hf Hf O O O O Zr Zr O O O O Hf Hf O O O O Zr Zr O O O O Hf Hf O O O O Zr Zr O O Li Li Li Li Li Li Li Li Li Li Li Li Li Li", "substrate_atoms": 48, "positions_from_the_learned_potential_A": [[0.01, 1.22, 7.04], [2.49, 3.9, 7.23], [1.21, 2.5, 7.96], [3.81, 0.03, 8.15], [2.71, 1.57, 8.83], [0.1, 3.77, 9.07], [0.1, 1.25, 9.62], [2.78, 4.21, 9.96], [3.83, 2.51, 10.58], [1.19, 0.0, 10.87], [2.17, 1.77, 11.46], [4.86, 3.79, 11.89], [4.84, 1.26, 12.19], [2.17, 4.34, 12.67], [1.16, 2.52, 13.19], [3.87, 5.05, 13.53], [2.86, 1.8, 14.05], [0.2, 3.78, 14.58], [0.19, 1.25, 14.75], [2.89, 4.36, 15.29], [3.86, 2.51, 15.82], [1.18, 5.04, 16.15], [2.14, 1.83, 16.68], [4.84, 3.78, 17.22], [4.83, 1.25, 17.39], [2.17, 4.34, 17.92], [1.16, 2.52, 18.44], [3.87, 5.05, 18.78], [2.86, 1.8, 19.3], [0.2, 3.78, 19.82], [0.19, 1.25, 19.99], [2.9, 4.36, 20.54], [3.86, 2.51, 21.07], [1.18, 5.04, 21.4], [2.14, 1.83, 21.93], [4.87, 3.79, 22.48], [4.81, 1.26, 22.67], [2.22, 4.31, 23.23], [1.18, 2.52, 23.66], [3.89, 0.0, 24.02], [2.78, 1.73, 24.69], [0.21, 3.81, 25.03], [0.19, 1.29, 25.22], [3.0, 4.35, 26.05], [3.93, 2.52, 26.35], [1.2, 0.08, 26.5], [2.53, 1.54, 27.52], [0.15, 3.81, 27.66], [0.48, 1.78, 37.76], [0.49, 4.31, 35.99], [0.49, 1.78, 34.4], [0.49, 4.31, 32.77], [0.52, 1.8, 31.23], [0.48, 4.46, 29.49], [1.02, 2.31, 28.35], [3.0, 4.31, 37.76], [3.0, 1.78, 35.99], [3.01, 4.31, 34.4], [3.01, 1.78, 32.77], [2.97, 4.3, 31.15], [3.18, 1.84, 29.4], [3.7, 5.04, 27.9]], "relaxed_positions_A": [[0.01, 1.22, 7.04], [2.49, 3.9, 7.23], [1.21, 2.5, 7.96], [3.81, 0.03, 8.15], [2.71, 1.57, 8.83], [0.1, 3.77, 9.07], [0.1, 1.25, 9.62], [2.78, 4.21, 9.96], [3.83, 2.51, 10.58], [1.19, 0.0, 10.87], [2.17, 1.77, 11.46], [4.86, 3.79, 11.89], [4.84, 1.26, 12.19], [2.17, 4.34, 12.67], [1.16, 2.52, 13.19], [3.87, 5.05, 13.53], [2.86, 1.8, 14.05], [0.2, 3.78, 14.58], [0.19, 1.25, 14.75], [2.89, 4.36, 15.29], [3.86, 2.51, 15.82], [1.18, 5.04, 16.15], [2.14, 1.83, 16.68], [4.84, 3.78, 17.22], [4.83, 1.25, 17.39], [2.17, 4.34, 17.92], [1.16, 2.52, 18.44], [3.87, 5.05, 18.78], [2.86, 1.8, 19.3], [0.2, 3.78, 19.82], [0.19, 1.25, 19.99], [2.9, 4.36, 20.54], [3.86, 2.51, 21.07], [1.18, 5.04, 21.4], [2.14, 1.83, 21.93], [4.86, 3.78, 22.44], [4.82, 1.24, 22.65], [2.2, 4.34, 23.2], [1.17, 2.52, 23.68], [3.87, 0.01, 24.05], [2.83, 1.81, 24.61], [0.22, 3.82, 25.0], [0.21, 1.29, 25.22], [3.03, 4.45, 26.02], [3.93, 2.52, 26.35], [1.15, 0.06, 26.58], [2.46, 1.61, 27.45], [0.08, 3.78, 27.67], [0.4, 1.77, 37.75], [0.41, 4.3, 35.98], [0.41, 1.76, 34.39], [0.41, 4.29, 32.76], [0.47, 1.76, 31.25], [0.4, 4.45, 29.52], [0.97, 2.29, 28.37], [2.92, 4.3, 37.75], [2.93, 1.77, 35.98], [2.93, 4.29, 34.39], [2.93, 1.76, 32.76], [2.87, 4.33, 31.14], [3.16, 1.88, 29.39], [3.63, 5.06, 27.88]], "largest_force_eV_per_A": 0.025}, "notes_on_the_results": {"warnings": ["HfZrO₄'s bare levels, and so the dipole, are those of its partly filled plane, and may be far from a real surface's. So may the line-up, where the crystals hardly bond."]}, "run_times": ["structure search with the learned potential PET-MAD and D3 (62 atoms): 182 s on 16 vCPUs (Intel Xeon).", "r²SCAN+rVV10 potentials and edges of a bulk crystal in our DFT code (12 atoms): 9 s on 16 vCPUs (AMD EPYC).", "HSE06 band edges of a bulk crystal in our DFT code (12 atoms): 15 s on 16 vCPUs (Intel Xeon).", "r²SCAN+rVV10 relaxation of a slab in our DFT code, 4 runs (48 to 62 atoms): 53 to 185 s each on 16 vCPUs (AMD EPYC, Intel Xeon).", "r²SCAN+rVV10 single point of a slab in our DFT code, 5 runs (14 to 62 atoms): 7 to 118 s each on 16 vCPUs (AMD EPYC, Intel Xeon).", "r²SCAN+rVV10 relaxation of a slab in our DFT code (14 atoms): 14 s on 16 vCPUs (AMD EPYC)."]}